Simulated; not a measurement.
{"material": "Fm-3m CeO₂(111) on P6₃/mmc BN(0001)", "family": "junctions of semiconductors and insulators", "design": {"substrate": "BN", "film": "CeO2", "fit": 1}, "method": "One abrupt interface between two stoichiometric slabs in vacuum, at 0 K, with the film strained to the substrate. Indices are on the axes of each space group's standard setting. Each crystal was relaxed beforehand in r²SCAN+rVV10 in VASP. The learned potential PET-MAD ranked its faces and endings, and with D3 chose the arrangement, and but for magnetic metals and some other magnets set the film's thinning and inner displacements and each slab's far face, which DFT holds as they are. r²SCAN+rVV10 in our DFT code (PAW, 480 eV, dipole correction) relaxed up to 6 Å on each side of the interface, and the same atoms of each slab alone, for up to three pairs of endings. The values are those of the pair with the highest work of separation less the cost of its two cuts, which is the potential's less what the bare slabs gain in DFT. Band edges are those of the unstrained bulk crystals in HSE06, plus any spin–orbit shift from r²SCAN in VASP, lined up by the atoms' potentials in each slab's middle, and followed to the interface along any field there.", "check_against_measurements": {"summary": "The valence offsets were compared with published measurements on 103 pairs, whatever face was measured, and the conduction offsets on 40, many of them derived from measured gaps. They were 0.91 and 0.93 eV off (root mean square). Half of the valence offsets were within 0.38 eV, but 19 missed by over 1 eV, and the worst by 3.9 eV. Sorted afterwards, those with a face that is said to be made neutral by a partly filled plane, or with a warning of a field, did no better than predicting no change, and those with a gap of over 6 eV were about 1.2 eV off. The work and the dipole are unchecked. About a fifth of the library was added after this comparison: most of its magnets, ordered alloys and semimetals, every crystal of over 24 atoms, and those with Pr, Nd or a noble gas.", "properties": {"valence offset": {"bar": "missed, with a mean error in a change of 0.92 eV, against a bar of 0.35 and 1.76 for predicting no change", "least_change_taken_as_resolved": "0.95 eV"}, "conduction offset": {"bar": "missed, with a mean error in a change of 0.70 eV, against a bar of 0.35 and 1.42 for predicting no change", "least_change_taken_as_resolved": "0.95 eV"}}}, "warnings": ["Nothing tests how far the two crystals would react in time, or whether this interface could be grown. Other faces, endings or oxygen contents can give very different values."], "substrate": {"formula": "BN", "space_group": "P6_3/mmc", "lattice_lengths_A": [2.502, 2.502, 6.471], "face": "(0001)", "cells_in_the_ending": 1, "outer_planes_before_relaxing": "BN, BN at 3.2 Å", "on_the_relaxed_bare_face": "each element's outermost atom lies at a depth of 0.0 Å for B and 0.0 Å for N", "hse06_gap_eV": 5.52, "r2scan_rvv10_gap_without_spin_orbit_coupling_eV": 4.72, "spin_orbit_coupling_included": false, "bare_ionisation_energy_eV": 6.58, "bare_electron_affinity_eV": 1.06}, "film": {"formula": "CeO2", "space_group": "Fm-3m", "lattice_lengths_A": [5.422, 5.422, 5.422], "face": "(111)", "cells_in_the_ending": 1, "outer_planes_before_relaxing": "O, Ce at 0.8 Å, O at 1.6 Å", "on_the_relaxed_bare_face": "each element's outermost atom lies at a depth of 0.0 Å for O and 0.8 Å for Ce", "note": "The lattice lengths are the unstrained crystal's, and the bare levels the strained film's.", "hse06_gap_eV": 3.48, "r2scan_rvv10_gap_without_spin_orbit_coupling_eV": 2.23, "spin_orbit_coupling_included": true, "bare_ionisation_energy_eV": 7.25, "bare_electron_affinity_eV": 3.77}, "fit": "3 cells of CeO₂(111) on 7 of BN(0001), with [1-21] along [5-4-10], in 38.0 Å² and 138 atoms; the film is strained by −0.3% and −0.3% in the plane and +0.5% along its normal", "values": {"valence_offset_eV": -1.34, "conduction_offset_eV": -3.38, "work_of_separation_J_per_m2": 0.36, "shortest_distance_across_A": 1.56, "interface_dipole_eV": -0.67, "alignment": "staggered (type II), with the lower conduction edge in CeO₂ and the higher valence edge in BN"}, "standard_errors": {}, "definitions": {"valence_offset_eV": "The film's valence edge less the substrate's.", "conduction_offset_eV": "The film's conduction edge less the substrate's.", "work_of_separation_J_per_m2": "The energy to part the interface into two relaxed slabs, with the film still strained.", "shortest_distance_across_A": "The shortest distance between an atom of the substrate and one of the film.", "interface_dipole_eV": "How far joining raises the film's levels against the substrate's, from where a common vacuum level puts them."}, "search": ["the learned potential PET-MAD, with D3's dispersion, relaxed 32 placings, and has a work of separation of 0.51 J/m² for this one", "BN ends, before relaxing and in one cell of its face, in BN, BN at 3.2 Å", "CeO₂ ends, before relaxing and in one cell of its face, in O, Ce at 0.8 Å, O at 1.6 Å"], "other_endings": [], "bonding": "shortest distance across 1.56 Å (O–B, the film's atom first); contacts within 1.17 times their covalent radii and 0.7 Å of both atoms' shortest: O–B 2.6 per nm² at 1.56 Å, Ce–N 7.9 per nm² at 3.07 Å, Ce–B 7.9 per nm² at 3.28 Å", "structure": {"cell_A": [[-1.251, 6.501, 0.0], [-5.005, -4.334, 0.0], [0.0, 0.0, 50.4]], "symbols": "B N B N B N B N B N B N B N B N B N B N B N B N B N B N B N B N B N B N B N B N B N B N B N B N B N B N B N B N B N B N B N B N B N B N B N B N B N B N B N B N B N B N O Ce O O Ce O O Ce O O Ce O O Ce O O Ce O O Ce O O Ce O O Ce O O Ce O O Ce O O Ce O O Ce O O Ce O O Ce O O Ce O O Ce O O Ce O", "substrate_atoms": 84, "positions_from_the_learned_potential_A": [[-3.74, -0.72, 7.07], [-2.49, -1.44, 7.07], [-2.51, -1.45, 10.39], [-3.76, -0.73, 10.39], [-3.75, -0.72, 13.76], [-2.5, -1.44, 13.76], [-2.5, -1.44, 17.0], [-3.75, -0.72, 17.0], [-3.75, -0.71, 20.36], [-2.5, -1.43, 20.35], [-2.51, -1.41, 23.67], [-3.75, -0.72, 23.87], [-4.99, 1.44, 7.07], [-3.74, 0.72, 7.07], [-3.76, 0.71, 10.39], [-5.01, 1.44, 10.39], [-5.0, 1.44, 13.76], [-3.75, 0.72, 13.76], [-3.75, 0.72, 17.0], [-5.0, 1.44, 17.0], [-5.0, 1.46, 20.36], [-3.75, 0.74, 20.35], [-3.75, 0.76, 24.33], [-5.03, 1.5, 23.86], [-2.49, 1.44, 7.07], [-1.23, 0.72, 7.07], [-1.26, 0.71, 10.39], [-2.51, 1.44, 10.39], [-2.5, 1.44, 13.76], [-1.25, 0.72, 13.76], [-1.25, 0.72, 17.0], [-2.5, 1.44, 17.0], [-2.5, 1.46, 20.36], [-1.25, 0.74, 20.34], [-1.25, 0.77, 23.64], [-2.47, 1.5, 23.87], [-3.74, 3.61, 7.07], [-2.49, 2.89, 7.07], [-2.51, 2.88, 10.39], [-3.76, 3.6, 10.39], [-3.75, 3.61, 13.76], [-2.5, 2.89, 13.76], [-2.5, 2.89, 17.0], [-3.75, 3.61, 17.0], [-3.75, 3.62, 20.35], [-2.5, 2.9, 20.35], [-2.49, 2.92, 23.67], [-3.75, 3.64, 23.6], [-4.99, -2.89, 7.07], [-4.99, 2.89, 7.07], [-5.01, 2.88, 10.39], [-5.01, -2.9, 10.39], [-5.0, -2.89, 13.76], [-5.0, 2.89, 13.76], [-5.0, 2.89, 17.0], [-5.0, -2.89, 17.0], [-5.0, -2.88, 20.35], [-5.0, 2.9, 20.34], [-5.01, 2.92, 23.64], [-5.0, -2.85, 23.48], [-1.23, 3.61, 7.07], [-4.99, -1.44, 7.07], [-5.01, -1.45, 10.39], [-1.26, 3.6, 10.39], [-1.25, 3.61, 13.76], [-5.0, -1.44, 13.76], [-5.0, -1.44, 17.0], [-1.25, 3.61, 17.0], [-1.25, 3.62, 20.35], [-5.0, -1.43, 20.34], [-4.99, -1.41, 23.64], [-1.24, 3.65, 23.6], [-1.23, -0.72, 7.07], [-1.23, 5.06, 7.07], [-1.26, 5.05, 10.39], [-1.26, -0.73, 10.39], [-1.25, -0.72, 13.76], [-1.25, 5.06, 13.76], [-1.25, 5.06, 17.0], [-1.25, -0.72, 17.0], [-1.25, -0.71, 20.35], [-1.25, 5.07, 20.35], [-1.25, 5.1, 23.67], [-1.26, -0.68, 23.6], [-3.34, -1.4, 43.33], [-2.5, 4.38, 42.57], [-4.17, 2.93, 41.77], [-2.5, 4.38, 40.24], [-4.17, 2.93, 39.44], [-3.34, -1.4, 38.66], [-4.17, 2.93, 37.1], [-3.34, -1.4, 36.31], [-2.5, 4.38, 35.52], [-3.34, -1.4, 33.95], [-2.5, 4.38, 33.16], [-4.17, 2.93, 32.37], [-2.5, 4.38, 30.82], [-4.17, 2.93, 30.04], [-3.33, -1.45, 29.22], [-4.16, 2.84, 27.68], [-3.33, -1.45, 26.92], [-2.5, 4.38, 26.26], [-5.84, 1.48, 43.33], [-3.75, 0.76, 42.57], [-5.42, -0.68, 41.77], [-3.75, 0.76, 40.24], [-5.42, -0.68, 39.44], [-5.84, 1.49, 38.66], [-5.42, -0.68, 37.1], [-5.84, 1.49, 36.31], [-3.75, 0.76, 35.52], [-5.84, 1.49, 33.95], [-3.75, 0.76, 33.16], [-5.42, -0.68, 32.37], [-3.75, 0.76, 30.78], [-5.42, -0.68, 30.04], [-5.88, 1.5, 29.22], [-5.35, -0.62, 27.68], [-5.89, 1.51, 26.92], [-3.75, 0.77, 25.86], [-2.09, 2.21, 43.33], [-5.0, -2.85, 42.57], [-1.67, 0.04, 41.77], [-5.0, -2.85, 40.24], [-1.67, 0.05, 39.44], [-2.08, 2.21, 38.66], [-1.67, 0.04, 37.1], [-2.08, 2.21, 36.31], [-5.0, -2.85, 35.52], [-2.08, 2.21, 33.95], [-5.0, -2.85, 33.16], [-1.67, 0.04, 32.37], [-5.0, -2.85, 30.81], [-1.67, 0.04, 30.04], [-2.05, 2.24, 29.22], [-1.76, 0.08, 27.68], [-2.05, 2.24, 26.92], [-5.01, -2.85, 26.25]], "relaxed_positions_A": [[-3.74, -0.72, 7.07], [-2.49, -1.44, 7.07], [-2.51, -1.45, 10.39], [-3.76, -0.73, 10.39], [-3.75, -0.72, 13.76], [-2.5, -1.44, 13.76], [-2.5, -1.44, 17.0], [-3.75, -0.72, 17.0], [-3.75, -0.71, 20.32], [-2.5, -1.43, 20.32], [-2.51, -1.42, 23.59], [-3.75, -0.72, 23.81], [-4.99, 1.44, 7.07], [-3.74, 0.72, 7.07], [-3.76, 0.71, 10.39], [-5.01, 1.44, 10.39], [-5.0, 1.44, 13.76], [-3.75, 0.72, 13.76], [-3.75, 0.72, 17.0], [-5.0, 1.44, 17.0], [-5.0, 1.46, 20.32], [-3.75, 0.74, 20.32], [-3.75, 0.76, 24.24], [-5.03, 1.49, 23.81], [-2.49, 1.44, 7.07], [-1.23, 0.72, 7.07], [-1.26, 0.71, 10.39], [-2.51, 1.44, 10.39], [-2.5, 1.44, 13.76], [-1.25, 0.72, 13.76], [-1.25, 0.72, 17.0], [-2.5, 1.44, 17.0], [-2.5, 1.46, 20.32], [-1.25, 0.74, 20.31], [-1.25, 0.77, 23.55], [-2.47, 1.5, 23.81], [-3.74, 3.61, 7.07], [-2.49, 2.89, 7.07], [-2.51, 2.88, 10.39], [-3.76, 3.6, 10.39], [-3.75, 3.61, 13.76], [-2.5, 2.89, 13.76], [-2.5, 2.89, 17.0], [-3.75, 3.61, 17.0], [-3.75, 3.63, 20.32], [-2.5, 2.91, 20.32], [-2.5, 2.92, 23.59], [-3.76, 3.63, 23.55], [-4.99, -2.89, 7.07], [-4.99, 2.89, 7.07], [-5.01, 2.88, 10.39], [-5.01, -2.9, 10.39], [-5.0, -2.89, 13.76], [-5.0, 2.89, 13.76], [-5.0, 2.89, 17.0], [-5.0, -2.89, 17.0], [-5.0, -2.87, 20.32], [-5.0, 2.91, 20.31], [-5.02, 2.91, 23.55], [-5.0, -2.86, 23.37], [-1.23, 3.61, 7.07], [-4.99, -1.44, 7.07], [-5.01, -1.45, 10.39], [-1.26, 3.6, 10.39], [-1.25, 3.61, 13.76], [-5.0, -1.44, 13.76], [-5.0, -1.44, 17.0], [-1.25, 3.61, 17.0], [-1.25, 3.63, 20.32], [-5.0, -1.43, 20.31], [-4.99, -1.42, 23.55], [-1.24, 3.65, 23.55], [-1.23, -0.72, 7.07], [-1.23, 5.06, 7.07], [-1.26, 5.05, 10.39], [-1.26, -0.73, 10.39], [-1.25, -0.72, 13.76], [-1.25, 5.06, 13.76], [-1.25, 5.06, 17.0], [-1.25, -0.72, 17.0], [-1.25, -0.7, 20.32], [-1.25, 5.07, 20.32], [-1.25, 5.1, 23.59], [-1.26, -0.68, 23.55], [-3.34, -1.41, 43.21], [-2.5, 4.37, 42.45], [-4.17, 2.93, 41.65], [-2.5, 4.37, 40.12], [-4.17, 2.93, 39.32], [-3.33, -1.41, 38.54], [-4.17, 2.93, 36.97], [-3.34, -1.41, 36.19], [-2.5, 4.37, 35.4], [-3.34, -1.41, 33.83], [-2.5, 4.37, 33.04], [-4.17, 2.93, 32.25], [-2.5, 4.37, 30.69], [-4.17, 2.93, 29.89], [-3.32, -1.45, 29.09], [-4.16, 2.82, 27.56], [-3.33, -1.44, 26.77], [-2.5, 4.37, 26.19], [-5.84, 1.48, 43.21], [-3.75, 0.76, 42.45], [-5.42, -0.68, 41.65], [-3.75, 0.76, 40.12], [-5.42, -0.68, 39.32], [-5.84, 1.48, 38.54], [-5.42, -0.68, 36.97], [-5.84, 1.48, 36.19], [-3.75, 0.76, 35.4], [-5.84, 1.48, 33.83], [-3.75, 0.76, 33.04], [-5.42, -0.68, 32.25], [-3.75, 0.76, 30.66], [-5.42, -0.68, 29.89], [-5.88, 1.5, 29.09], [-5.34, -0.62, 27.56], [-5.87, 1.5, 26.77], [-3.75, 0.76, 25.79], [-2.09, 2.2, 43.21], [-5.0, -2.85, 42.45], [-1.67, 0.04, 41.65], [-5.0, -2.85, 40.12], [-1.67, 0.04, 39.32], [-2.08, 2.21, 38.54], [-1.67, 0.04, 36.97], [-2.08, 2.2, 36.19], [-5.0, -2.85, 35.4], [-2.08, 2.2, 33.83], [-5.0, -2.85, 33.04], [-1.67, 0.04, 32.25], [-5.0, -2.85, 30.69], [-1.67, 0.04, 29.89], [-2.05, 2.24, 29.09], [-1.76, 0.08, 27.56], [-2.06, 2.22, 26.77], [-5.0, -2.85, 26.16]], "largest_force_eV_per_A": 0.041}, "run_times": ["structure search with the learned potential PET-MAD and D3 (138 atoms): 470 s on 16 vCPUs (AMD EPYC).", "r²SCAN+rVV10 potentials and edges of a bulk crystal in our DFT code (4 atoms): 3 s on 16 vCPUs (AMD EPYC).", "HSE06 band edges of a bulk crystal in our DFT code (4 atoms): 4 s on 16 vCPUs (AMD EPYC).", "r²SCAN+rVV10 potentials and edges of a bulk crystal in our DFT code (3 atoms): 14 s on 16 vCPUs (AMD EPYC).", "HSE06 band edges of a bulk crystal in our DFT code (3 atoms): 74 s on 16 vCPUs (AMD EPYC).", "r²SCAN+rVV10 relaxation of a slab in our DFT code, 3 runs (54 to 138 atoms): 416 to 5,376 s each on 16 vCPUs (AMD EPYC).", "r²SCAN+rVV10 single point of a slab in our DFT code, 2 runs (54 to 138 atoms): 230 to 1,065 s each on 16 vCPUs (AMD EPYC).", "r²SCAN+rVV10 relaxation of a slab in our DFT code (84 atoms): 39 s on 16 vCPUs (Intel Xeon).", "r²SCAN+rVV10 single point of a slab in our DFT code (84 atoms): 24 s on 16 vCPUs (AMD EPYC)."]}